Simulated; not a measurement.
{"material": "Pnma GdGaO₃(001) on Immm Rb₂PtS₂(001)", "family": "junctions of semiconductors and insulators", "design": {"substrate": "Rb2PtS2", "film": "GdGaO3", "fit": 1}, "method": "One abrupt interface between two stoichiometric slabs in vacuum, at 0 K, with the film strained to the substrate. Indices are on the axes of each space group's standard setting. Each crystal was relaxed beforehand in r²SCAN+rVV10 in VASP. The learned potential PET-MAD ranked its faces and endings, and with D3 chose the arrangement, and but for magnetic metals and some other magnets set the film's thinning and inner displacements and each slab's far face, which DFT holds as they are. r²SCAN+rVV10 in our DFT code (PAW, 480 eV, dipole correction) relaxed up to 6 Å on each side of the interface, and the same atoms of each slab alone, for up to three pairs of endings. The values are those of the pair with the highest work of separation less the cost of its two cuts, which is the potential's less what the bare slabs gain in DFT. Band edges are those of the unstrained bulk crystals in HSE06, plus any spin–orbit shift from r²SCAN in VASP, lined up by the atoms' potentials in each slab's middle, and followed to the interface along any field there.", "check_against_measurements": {"summary": "The valence offsets were compared with published measurements on 103 pairs, whatever face was measured, and the conduction offsets on 40, many of them derived from measured gaps. They were 0.91 and 0.93 eV off (root mean square). Half of the valence offsets were within 0.38 eV, but 19 missed by over 1 eV, and the worst by 3.9 eV. Sorted afterwards, those with a face that is said to be made neutral by a partly filled plane, or with a warning of a field, did no better than predicting no change, and those with a gap of over 6 eV were about 1.2 eV off. The work and the dipole are unchecked. About a fifth of the library was added after this comparison: most of its magnets, ordered alloys and semimetals, every crystal of over 24 atoms, and those with Pr, Nd or a noble gas.", "properties": {"valence offset": {"bar": "missed, with a mean error in a change of 0.92 eV, against a bar of 0.35 and 1.76 for predicting no change", "least_change_taken_as_resolved": "0.95 eV"}, "conduction offset": {"bar": "missed, with a mean error in a change of 0.70 eV, against a bar of 0.35 and 1.42 for predicting no change", "least_change_taken_as_resolved": "0.95 eV"}}}, "known_limit": "Where our DFT code holds a lanthanide's 4f shell in the core, it uses pslibrary's PAW files with an added f projector. That projector was set by agreement with VASP, so a repeat in VASP isn't wholly independent. Our DFT code often warns that a k-mesh, which is shifted off Γ, lacks the crystal's symmetry. For 107 bulk crystals with that warning, the HSE06 gaps were within 0.1 eV of VASP's. Its effect on the slabs is untested.", "warnings": ["The 4f electrons of Gd are held in the core, as for a trivalent atom, by pslibrary's PAW files with an added f projector that was set by agreement with VASP.", "Nothing tests how far the two crystals would react in time, or whether this interface could be grown. Other faces, endings or oxygen contents can give very different values."], "caution": "Some of these results are doubtful; see the notes after them.", "substrate": {"formula": "Rb2PtS2", "space_group": "Immm", "lattice_lengths_A": [3.641, 7.262, 9.792], "face": "(001)", "cells_in_the_ending": 1, "outer_planes_before_relaxing": "Rb, PtS₂ at 1.9 Å", "on_the_relaxed_bare_face": "each element's outermost atom lies at a depth of 0.0 Å for Rb, 1.6 Å for Pt and 1.6 Å for S", "hse06_gap_eV": 2.41, "r2scan_rvv10_gap_without_spin_orbit_coupling_eV": 1.5, "spin_orbit_coupling_included": true, "bare_ionisation_energy_eV": 2.34, "bare_electron_affinity_eV": -0.07}, "film": {"formula": "GdGaO3", "space_group": "Pnma", "lattice_lengths_A": [5.528, 7.578, 5.285], "face": "(001)", "cells_in_the_ending": 1, "outer_planes_before_relaxing": "O₂, O at 0.5 Å, Gd₂Ga₂ at 1.0 Å, O at 1.6 Å", "on_the_relaxed_bare_face": "each element's outermost atom lies at a depth of 0.0 Å for O, 0.5 Å for Gd and 0.9 Å for Ga", "note": "The lattice lengths are the unstrained crystal's, and the bare levels the strained film's.", "hse06_gap_eV": 5.82, "r2scan_rvv10_gap_without_spin_orbit_coupling_eV": 4.77, "spin_orbit_coupling_included": true, "bare_ionisation_energy_eV": 7.23, "bare_electron_affinity_eV": 1.41}, "fit": "2 cells of GdGaO₃(001) on 3 of Rb₂PtS₂(001), with [010] along [010], in 79.3 Å² and 215 atoms; the film is strained by −1.2% and −4.2% in the plane and +2.4% along its normal", "values": {"valence_offset_eV": -4.08, "conduction_offset_eV": -0.67, "work_of_separation_J_per_m2": 0.37, "shortest_distance_across_A": 2.87, "interface_dipole_eV": 0.81, "alignment": "staggered (type II), with the lower conduction edge in GdGaO₃ and the higher valence edge in Rb₂PtS₂"}, "standard_errors": {}, "definitions": {"valence_offset_eV": "The film's valence edge less the substrate's.", "conduction_offset_eV": "The film's conduction edge less the substrate's.", "work_of_separation_J_per_m2": "The energy to part the interface into two relaxed slabs, with the film still strained.", "shortest_distance_across_A": "The shortest distance between an atom of the substrate and one of the film.", "interface_dipole_eV": "How far joining raises the film's levels against the substrate's, from where a common vacuum level puts them."}, "search": ["the learned potential PET-MAD, with D3's dispersion, relaxed 32 placings, and has a work of separation of 0.45 J/m² for this one", "Rb₂PtS₂ ends, before relaxing and in one cell of its face, in Rb, PtS₂ at 1.9 Å", "GdGaO₃ ends, before relaxing and in one cell of its face, in O₂, O at 0.5 Å, Gd₂Ga₂ at 1.0 Å, O at 1.6 Å", "the potential has no spin, and was given Y in place of Gd"], "other_endings": [], "bonding": "shortest distance across 2.87 Å (O–Rb, the film's atom first); contacts within 1.17 times their covalent radii and 0.7 Å of both atoms' shortest: O–Rb 7.6 per nm² at 2.87–3.14 Å, Gd–Rb 1.3 per nm² at 3.60 Å", "structure": {"cell_A": [[0.0, 7.262, 0.0], [-10.924, 0.0, 0.0], [0.0, 0.0, 57.6]], "symbols": "Rb Pt S S Rb Rb Pt S S Rb Rb Pt S S Rb Rb Pt S S Rb Rb Pt S S Rb Rb Pt S S Rb Rb Pt S S Rb Rb Pt S S Rb Rb Pt S S Rb Rb Pt S S Rb Rb Pt S S Rb Rb Pt S S Rb Rb Pt S S Rb Rb Pt S S Rb Rb Pt S S Rb O O O Gd Ga Ga Gd O O O O O O Gd Ga Ga Gd O O O O O O Gd Ga Ga Gd O O O O O O Gd Ga Ga Gd O O O O O O Gd Ga Ga Gd O O O O O O Gd Ga Ga Gd O O O O O O Gd Ga Ga Gd O O O O O O Gd Ga Ga Gd O O O O O O Gd Ga Ga Gd O O O O O O Gd Ga Ga Gd O O O O O O Gd Ga Ga Gd O O O O O O Gd Ga Ga Gd O O O O O O Gd Ga Ga Gd O O O O O O Gd Ga Ga Gd O O O", "substrate_atoms": 75, "positions_from_the_learned_potential_A": [[-5.46, 3.63, 6.97], [-5.47, 0.0, 8.63], [-7.29, 1.52, 8.63], [-7.29, 5.74, 8.63], [-5.47, 3.63, 10.58], [-7.28, 7.26, 11.66], [-7.28, 3.63, 13.56], [-5.46, 5.16, 13.56], [-5.46, 2.1, 13.56], [-7.28, 0.0, 15.44], [-5.46, 3.63, 16.58], [-5.46, 0.0, 18.46], [-7.28, 1.53, 18.46], [-7.28, 5.74, 18.46], [-5.46, 3.63, 20.34], [-7.28, 0.0, 21.48], [-7.28, 3.63, 23.35], [-5.46, 5.16, 23.35], [-5.46, 2.1, 23.35], [-7.28, 7.25, 25.3], [-5.45, 3.63, 26.45], [-5.45, 7.25, 28.28], [-7.27, 1.51, 28.29], [-7.27, 5.73, 28.32], [-5.44, 3.61, 30.21], [-1.82, 3.63, 6.97], [-1.83, 0.0, 8.63], [-3.65, 1.52, 8.63], [-3.65, 5.74, 8.63], [-1.83, 3.63, 10.58], [-3.64, 7.26, 11.66], [-3.64, 3.63, 13.56], [-1.82, 5.16, 13.56], [-1.82, 2.1, 13.56], [-3.64, 0.0, 15.44], [-1.82, 3.63, 16.58], [-1.82, 0.0, 18.46], [-3.64, 1.53, 18.46], [-3.64, 5.74, 18.46], [-1.82, 3.63, 20.34], [-3.64, 0.0, 21.48], [-3.64, 3.63, 23.35], [-1.82, 5.16, 23.35], [-1.82, 2.1, 23.35], [-3.64, 7.26, 25.27], [-1.81, 3.63, 26.39], [-1.8, 7.25, 28.24], [-3.63, 1.51, 28.25], [-3.63, 5.74, 28.26], [-1.77, 3.61, 30.0], [-9.1, 3.63, 6.97], [-9.11, 0.0, 8.63], [-0.0, 1.52, 8.63], [-0.01, 5.74, 8.63], [-9.11, 3.63, 10.58], [-10.92, 7.26, 11.66], [0.0, 3.63, 13.56], [-9.1, 5.16, 13.56], [-9.1, 2.1, 13.56], [0.0, 0.0, 15.44], [-9.1, 3.63, 16.58], [-9.1, 0.0, 18.46], [0.0, 1.53, 18.46], [0.0, 5.74, 18.46], [-9.1, 3.63, 20.34], [0.0, 0.0, 21.48], [0.0, 3.63, 23.35], [-9.1, 5.16, 23.35], [-9.1, 2.1, 23.35], [-10.92, 7.26, 25.26], [-9.07, 3.63, 26.42], [-9.08, 7.25, 28.26], [-10.9, 1.51, 28.21], [-10.9, 5.74, 28.23], [-9.13, 3.61, 30.11], [-8.5, 5.33, 50.63], [-8.5, 1.86, 50.63], [-6.33, 7.22, 50.46], [-9.54, 3.59, 49.73], [-6.86, 1.69, 49.73], [-6.87, 5.49, 49.73], [-9.59, 7.22, 50.15], [-0.87, 3.59, 49.68], [-10.39, 5.75, 48.65], [-10.39, 1.44, 48.65], [-7.5, 5.7, 47.98], [-7.5, 1.49, 47.98], [-9.02, 3.59, 47.62], [-0.66, 7.22, 47.09], [-9.21, 1.75, 47.07], [-9.21, 5.44, 47.07], [-6.8, 3.59, 46.96], [-9.39, 7.22, 46.46], [-10.83, 5.01, 45.96], [-10.83, 2.17, 45.96], [-8.11, 5.05, 45.42], [-8.11, 2.13, 45.42], [-6.64, 7.22, 44.9], [-9.51, 3.59, 44.41], [-6.44, 1.78, 44.35], [-6.44, 5.41, 44.35], [-8.83, 7.22, 44.3], [-0.78, 3.59, 43.8], [-10.23, 5.77, 43.29], [-10.23, 1.42, 43.29], [-7.5, 5.77, 42.71], [-7.5, 1.42, 42.71], [-8.97, 3.59, 42.2], [-0.64, 7.22, 41.7], [-9.17, 1.78, 41.65], [-9.17, 5.41, 41.65], [-6.78, 3.59, 41.59], [-9.37, 7.22, 41.1], [-10.84, 5.05, 40.58], [-10.84, 2.13, 40.58], [-8.11, 5.05, 40.0], [-8.11, 2.13, 40.0], [-6.64, 7.22, 39.49], [-9.51, 3.59, 39.0], [-6.44, 1.78, 38.94], [-6.44, 5.41, 38.94], [-8.83, 7.22, 38.89], [-0.78, 3.59, 38.39], [-10.28, 5.81, 37.82], [-10.28, 1.37, 37.83], [-7.53, 5.81, 37.31], [-7.53, 1.38, 37.31], [-8.97, 3.59, 36.78], [-0.68, 7.22, 36.29], [-9.15, 1.76, 36.26], [-9.15, 5.43, 36.25], [-6.73, 3.59, 36.22], [-9.42, 7.22, 35.61], [-10.79, 5.01, 35.17], [-10.8, 2.16, 35.17], [-7.94, 5.13, 34.69], [-7.94, 2.05, 34.68], [-6.69, 7.23, 33.52], [-9.24, 3.6, 33.69], [-6.27, 1.89, 33.5], [-6.27, 5.3, 33.5], [-8.98, 7.23, 33.46], [-1.38, 3.6, 32.82], [-10.01, 5.45, 32.62], [-10.01, 1.74, 32.62], [-3.04, 5.33, 50.63], [-3.04, 1.86, 50.63], [-0.87, 7.22, 50.46], [-4.08, 3.59, 49.73], [-1.4, 1.69, 49.73], [-1.4, 5.49, 49.73], [-4.12, 7.22, 50.15], [-6.33, 3.59, 49.68], [-4.93, 5.75, 48.65], [-4.93, 1.44, 48.65], [-2.04, 5.7, 47.98], [-2.04, 1.49, 47.98], [-3.55, 3.59, 47.62], [-6.12, 7.22, 47.09], [-3.75, 1.75, 47.07], [-3.75, 5.44, 47.07], [-1.34, 3.59, 46.96], [-3.93, 7.22, 46.46], [-5.36, 5.01, 45.96], [-5.36, 2.17, 45.96], [-2.65, 5.05, 45.42], [-2.65, 2.13, 45.42], [-1.18, 7.22, 44.9], [-4.05, 3.59, 44.41], [-0.98, 1.78, 44.35], [-0.98, 5.41, 44.35], [-3.37, 7.22, 44.3], [-6.24, 3.59, 43.8], [-4.77, 5.77, 43.29], [-4.77, 1.42, 43.29], [-2.04, 5.77, 42.71], [-2.04, 1.42, 42.71], [-3.51, 3.59, 42.2], [-6.1, 7.22, 41.7], [-3.71, 1.78, 41.65], [-3.71, 5.41, 41.65], [-1.32, 3.59, 41.59], [-3.91, 7.22, 41.1], [-5.38, 5.05, 40.58], [-5.38, 2.13, 40.58], [-2.65, 5.05, 40.0], [-2.65, 2.13, 40.0], [-1.18, 7.22, 39.49], [-4.05, 3.59, 39.0], [-0.98, 1.78, 38.94], [-0.98, 5.41, 38.94], [-3.37, 7.22, 38.89], [-6.24, 3.59, 38.39], [-4.81, 5.81, 37.82], [-4.81, 1.38, 37.82], [-2.07, 5.81, 37.31], [-2.07, 1.38, 37.31], [-3.5, 3.59, 36.78], [-6.15, 7.22, 36.27], [-3.69, 1.76, 36.25], [-3.69, 5.43, 36.25], [-1.27, 3.59, 36.22], [-3.96, 7.22, 35.61], [-5.33, 5.01, 35.17], [-5.33, 2.17, 35.17], [-2.48, 5.15, 34.68], [-2.48, 2.04, 34.68], [-1.28, 7.23, 33.46], [-3.72, 3.6, 33.64], [-0.79, 1.86, 33.5], [-0.79, 5.33, 33.5], [-3.57, 7.23, 33.45], [-6.88, 3.6, 32.77], [-4.56, 5.42, 32.61], [-4.56, 1.77, 32.61]], "relaxed_positions_A": [[-5.46, 3.63, 6.97], [-5.47, 0.0, 8.63], [-7.29, 1.52, 8.63], [-7.29, 5.74, 8.63], [-5.47, 3.63, 10.58], [-7.28, 7.26, 11.66], [-7.28, 3.63, 13.56], [-5.46, 5.16, 13.56], [-5.46, 2.1, 13.56], [-7.28, 0.0, 15.44], [-5.46, 3.63, 16.58], [-5.46, 0.0, 18.46], [-7.28, 1.53, 18.46], [-7.28, 5.74, 18.46], [-5.46, 3.63, 20.34], [-7.28, 0.0, 21.48], [-7.28, 3.63, 23.35], [-5.46, 5.16, 23.35], [-5.46, 2.1, 23.35], [-7.28, 7.26, 25.31], [-5.47, 3.63, 26.4], [-5.46, 7.25, 28.34], [-7.28, 1.5, 28.39], [-7.28, 5.74, 28.4], [-5.43, 3.61, 30.11], [-1.82, 3.63, 6.97], [-1.83, 0.0, 8.63], [-3.65, 1.52, 8.63], [-3.65, 5.74, 8.63], [-1.83, 3.63, 10.58], [-3.64, 7.26, 11.66], [-3.64, 3.63, 13.56], [-1.82, 5.16, 13.56], [-1.82, 2.1, 13.56], [-3.64, 0.0, 15.44], [-1.82, 3.63, 16.58], [-1.82, 0.0, 18.46], [-3.64, 1.53, 18.46], [-3.64, 5.74, 18.46], [-1.82, 3.63, 20.34], [-3.64, 0.0, 21.48], [-3.64, 3.63, 23.35], [-1.82, 5.16, 23.35], [-1.82, 2.1, 23.35], [-3.64, 7.26, 25.26], [-1.82, 3.63, 26.35], [-1.82, 7.25, 28.3], [-3.64, 1.5, 28.28], [-3.64, 5.74, 28.29], [-1.8, 3.62, 29.94], [-9.1, 3.63, 6.97], [-9.11, 0.0, 8.63], [-0.0, 1.52, 8.63], [-0.01, 5.74, 8.63], [-9.11, 3.63, 10.58], [-10.92, 7.26, 11.66], [0.0, 3.63, 13.56], [-9.1, 5.16, 13.56], [-9.1, 2.1, 13.56], [0.0, 0.0, 15.44], [-9.1, 3.63, 16.58], [-9.1, 0.0, 18.46], [0.0, 1.53, 18.46], [0.0, 5.74, 18.46], [-9.1, 3.63, 20.34], [0.0, 0.0, 21.48], [0.0, 3.63, 23.35], [-9.1, 5.16, 23.35], [-9.1, 2.1, 23.35], [-10.92, 7.26, 25.25], [-9.09, 3.63, 26.38], [-9.1, 7.25, 28.34], [-10.92, 1.5, 28.25], [-10.92, 5.74, 28.25], [-9.17, 3.61, 30.07], [-8.5, 5.33, 50.53], [-8.5, 1.86, 50.53], [-6.33, 7.23, 50.36], [-9.54, 3.6, 49.63], [-6.86, 1.7, 49.63], [-6.86, 5.5, 49.63], [-9.58, 7.23, 50.05], [-0.86, 3.6, 49.58], [-10.39, 5.75, 48.55], [-10.39, 1.44, 48.55], [-7.5, 5.7, 47.88], [-7.5, 1.49, 47.88], [-9.01, 3.6, 47.52], [-0.66, 7.23, 46.99], [-9.21, 1.75, 46.97], [-9.21, 5.44, 46.97], [-6.8, 3.6, 46.86], [-9.39, 7.23, 46.36], [-10.82, 5.02, 45.86], [-10.82, 2.18, 45.86], [-8.11, 5.05, 45.32], [-8.11, 2.14, 45.32], [-6.64, 7.23, 44.8], [-9.51, 3.6, 44.31], [-6.44, 1.78, 44.25], [-6.44, 5.41, 44.25], [-8.83, 7.23, 44.2], [-0.78, 3.6, 43.7], [-10.23, 5.77, 43.19], [-10.23, 1.42, 43.19], [-7.5, 5.77, 42.61], [-7.5, 1.42, 42.61], [-8.97, 3.6, 42.1], [-0.64, 7.23, 41.6], [-9.17, 1.78, 41.55], [-9.17, 5.41, 41.55], [-6.78, 3.6, 41.49], [-9.37, 7.23, 41.0], [-10.84, 5.05, 40.48], [-10.84, 2.14, 40.48], [-8.11, 5.05, 39.9], [-8.11, 2.14, 39.9], [-6.64, 7.23, 39.39], [-9.51, 3.6, 38.9], [-6.44, 1.78, 38.84], [-6.44, 5.41, 38.84], [-8.83, 7.23, 38.79], [-0.78, 3.6, 38.29], [-10.27, 5.76, 37.76], [-10.27, 1.44, 37.76], [-7.55, 5.81, 37.23], [-7.55, 1.39, 37.23], [-8.99, 3.6, 36.58], [-0.89, 7.23, 35.9], [-9.2, 1.73, 36.17], [-9.2, 5.46, 36.17], [-6.72, 3.6, 36.11], [-9.5, 7.23, 35.5], [-10.77, 5.02, 35.03], [-10.77, 2.17, 35.03], [-7.88, 5.26, 34.63], [-7.88, 1.93, 34.63], [-6.6, 7.23, 33.42], [-9.17, 3.6, 33.67], [-6.22, 1.89, 33.35], [-6.22, 5.3, 33.35], [-8.96, 7.23, 33.26], [-1.41, 3.6, 32.78], [-9.98, 5.39, 32.5], [-9.97, 1.8, 32.5], [-3.03, 5.33, 50.53], [-3.03, 1.86, 50.53], [-0.87, 7.23, 50.36], [-4.08, 3.6, 49.63], [-1.4, 1.7, 49.63], [-1.4, 5.5, 49.63], [-4.12, 7.23, 50.05], [-6.33, 3.6, 49.58], [-4.92, 5.75, 48.55], [-4.93, 1.44, 48.55], [-2.04, 5.7, 47.88], [-2.04, 1.49, 47.88], [-3.55, 3.6, 47.52], [-6.12, 7.23, 46.99], [-3.75, 1.75, 46.97], [-3.75, 5.44, 46.97], [-1.34, 3.6, 46.86], [-3.93, 7.23, 46.36], [-5.36, 5.02, 45.86], [-5.36, 2.18, 45.86], [-2.65, 5.05, 45.32], [-2.65, 2.14, 45.32], [-1.17, 7.23, 44.8], [-4.05, 3.6, 44.31], [-0.98, 1.78, 44.25], [-0.98, 5.41, 44.25], [-3.37, 7.23, 44.2], [-6.24, 3.6, 43.7], [-4.77, 5.77, 43.19], [-4.77, 1.42, 43.19], [-2.04, 5.77, 42.61], [-2.04, 1.42, 42.61], [-3.51, 3.6, 42.1], [-6.1, 7.23, 41.6], [-3.71, 1.78, 41.55], [-3.71, 5.41, 41.55], [-1.32, 3.6, 41.49], [-3.9, 7.23, 41.0], [-5.38, 5.05, 40.48], [-5.38, 2.14, 40.48], [-2.65, 5.05, 39.9], [-2.65, 2.14, 39.9], [-1.17, 7.23, 39.39], [-4.05, 3.6, 38.9], [-0.98, 1.78, 38.84], [-0.98, 5.41, 38.84], [-3.37, 7.23, 38.79], [-6.24, 3.6, 38.29], [-4.82, 5.76, 37.75], [-4.82, 1.43, 37.75], [-2.09, 5.81, 37.23], [-2.09, 1.39, 37.23], [-3.53, 3.6, 36.61], [-6.32, 7.23, 35.92], [-3.73, 1.74, 36.17], [-3.73, 5.45, 36.17], [-1.27, 3.6, 36.11], [-4.02, 7.23, 35.5], [-5.31, 5.02, 35.03], [-5.31, 2.18, 35.03], [-2.42, 5.25, 34.63], [-2.42, 1.94, 34.63], [-1.18, 7.23, 33.4], [-3.69, 3.6, 33.62], [-0.74, 1.88, 33.34], [-0.74, 5.31, 33.34], [-3.54, 7.23, 33.25], [-6.9, 3.6, 32.76], [-4.53, 5.38, 32.49], [-4.53, 1.81, 32.49]], "largest_force_eV_per_A": 0.049}, "notes_on_the_results": {"warnings": ["The slab of Rb₂PtS₂ carries a field, by which its levels are put 0.13 eV higher at the interface than in its middle. The values are less sure for that.", "The slab of GdGaO₃ carries a field, by which its levels are put 0.30 eV lower at the interface than in its middle. The values are less sure for that.", "In the slab of GdGaO₃, the elements' potentials have shifted from the bulk's by amounts that differ by 0.27 eV, and their mean places its edges.", "The joined cell has next to no gap in r²SCAN, so the offsets depend on how the states there are filled."]}, "run_times": ["structure search with the learned potential PET-MAD and D3 (215 atoms): 625 s on 16 vCPUs (AMD EPYC).", "r²SCAN+rVV10 potentials and edges of a bulk crystal in our DFT code (5 atoms): 21 s on 16 vCPUs (Intel Xeon).", "HSE06 band edges of a bulk crystal in our DFT code (5 atoms): 13 s on 16 vCPUs (AMD EPYC).", "r²SCAN+rVV10 potentials and edges of a bulk crystal in our DFT code (20 atoms): 6 s on 16 vCPUs (AMD EPYC).", "HSE06 band edges of a bulk crystal in our DFT code (20 atoms): 21 s on 60 vCPUs (AMD EPYC).", "r²SCAN+rVV10 relaxation of a slab in our DFT code, 3 runs (140 to 215 atoms): 285 to 6,422 s each on 16 vCPUs (AMD EPYC).", "r²SCAN+rVV10 single point of a slab in our DFT code, 2 runs (140 to 215 atoms): 441 to 2,193 s each on 16 vCPUs (AMD EPYC).", "r²SCAN+rVV10 relaxation of a slab in our DFT code (75 atoms): 47 s on 16 vCPUs (AMD EPYC).", "r²SCAN+rVV10 single point of a slab in our DFT code (75 atoms): 35 s on 16 vCPUs (AMD EPYC)."]}